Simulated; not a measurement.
{"formula": "CoTa2Se5", "space_group": "Cmcm", "property": "magnetocrystalline anisotropy and orbital moments", "method": {"name": "r²SCAN with spin–orbit coupling, in the projected form, by second variation, summed by tetrahedra", "program": "dft", "known_error": "On 20 ferromagnetic metals in our tests, given their measured structures and orders, it had the measured easy direction for 16 and the anisotropy constant within a factor of two for 10, but another order can reverse its sign. r²SCAN has no unique form for spins that can tilt. On 60 random magnets with small cells, in the DFT code but with smearing, older PAW data and coarser k-meshes, the spin–orbit part in its multicollinear form, which we trust less, differed from the projected form's by a median of 21%, and had the other sign for 6. In the projected form, second variation came within 10% of self-consistent runs for 56 of the 58 of those that had both."}, "notes": ["With so heavy an element, second variation can be a third off a self-consistent result.", "The anisotropy is for 0 K, and includes the dipolar energy. We haven't tested the orbital moments against measurements.", "An element's sites are numbered as they come in the structure.", "The remaining notes are on the crystal's structure and ground state.", "Without a U, r²SCAN+rVV10 can turn an insulating sulfide or selenide with moments into a metal, as r²SCAN did GaV₄S₈ in our tests, though most such metals had no gap in HSE06 either.", "r²SCAN+rVV10 can give a metal moments that are too large, or that the real one lacks, and can choose the wrong order."], "caution": "The crystal's structure or ground state is in some doubt; see the notes after the results.", "structure": {"cell": {"a": 3.446, "b": 13.044, "c": 15.673}, "sites": [["Co", "4c", 0, 0.2004, 0.25], ["Ta", "8f", 0, 0.2791, 0.6117], ["Se", "4c", 0, 0.8271, 0.25], ["Se", "8f", 0, 0.0804, 0.1386], ["Se", "8f", 0, 0.3517, 0.0483]], "relaxed_in": "r²SCAN+rVV10", "starting_structure": "a guess, made by putting other elements into another crystal's structure, and relaxing or resizing it with learned potentials"}, "values": {"anisotropy_constant_MJ_per_m3": 0.21, "anisotropy_energy_meV_per_magnetic_atom": 0.23, "easy_axis": "b", "hard_axis": "c", "direction_is_clear_of_the_k_point_error": true, "spin_magnetisation_T": 0.06, "orbital_moments_μB": {"spins along b": {"Co": 0.084, "Ta": -0.018, "Se1": -0.005}, "spins along a": {"Co": 0.078, "Ta": -0.018, "Se1": -0.004}}}, "ground_state": {"method": "r²SCAN+rVV10", "program": "dft", "energy_above_hull_meV_per_atom": 0, "magnetic_order": "ferromagnetic", "kind_of_order_is_decided_in_this_method": false}, "notes_on_the_results": {"notes": ["Spin–orbit coupling is added to the collinear state by second variation. In r²SCAN the spin moments within atomic spheres are Co 1.33, Ta −0.14 μB.", "The easiest direction is b. Spins along a cost 0.233 meV per magnetic atom more, and along c, the hardest, 0.950. The barrier between the first two is K = 0.212 MJ/m³, to within about 0.027 from the k-points and how they are summed.", "In meV per magnetic atom, the energy along a less that along b is made of +0.227 from spin–orbit coupling in second variation with smearing, +0.009 from removing the smearing and −0.003 from the dipolar fields between the atoms (without a sample's shape). Half the change in each element's spin–orbit energy is Co −0.168, Ta +0.175, Se +0.275. That splits what two elements cause together equally between them, and would add up to the first part if second order were exact.", "Orbital moments are means over a site's atoms, projected on orthogonalised (Löwdin) atomic orbitals, in second variation, and positive where parallel to the atom's spin.", "The anisotropy field 2|K|/M would be 9.2 T and the hardness 8.90, but no field, magnetic hardness or energy product is given as a value where μ₀M is under 0.2 T.", "The dipolar part is summed over the spin density of the run without spin–orbit coupling. It leaves out each atom's field on itself, taking an atom to be all the points that lie nearest to it.", "In its projected form, r²SCAN sees the spin density only along the direction that is being tested, so a tilt of the spins away from that direction has no exchange field.", "The finest k-mesh has 1,800 points. The directions' energies are summed on it by tetrahedra, which have no smearing but converge more slowly with the k-mesh. The density, the spin and orbital moments and the elements' shares have a Gaussian smearing of 0.1 eV. The PAW data and the cutoff, of 561 eV, are the defaults of the DFT code.", "The remaining notes are on the crystal's structure and ground state.", "The magnetic order is undecided, since the lowest states are too close to rank with confidence."]}, "run_times": {"this_property": ["r²SCAN single point (16 atoms, 225 k-points, spin-polarised): 46 s on 16 vCPUs (Intel Xeon).", "NumPy and SciPy, dipolar sum over the spin density: 7 s on 16 vCPUs (Intel Xeon).", "r²SCAN single point with force-theorem magnetic anisotropy, continued from the converged state (16 atoms, 225 k-points, 1,800-point k-mesh for the non-self-consistent bands, spin-polarised): 7.5 min on 16 vCPUs (Intel Xeon).", "Together these used 2.2 vCPU-hours."]}}